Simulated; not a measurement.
{"material": "I-42d ZnSnP₂(110) on Pnma La₂TiO₅(001)", "family": "junctions of semiconductors and insulators", "design": {"substrate": "La2TiO5", "film": "ZnSnP2", "fit": 1}, "method": "One abrupt interface between two stoichiometric slabs in vacuum, at 0 K, with the film strained to the substrate. Indices are on the axes of each space group's standard setting. Each crystal was relaxed beforehand in r²SCAN+rVV10 in VASP. The learned potential PET-MAD ranked its faces and endings, and with D3 chose the arrangement, and but for magnetic metals and some other magnets set the film's thinning and inner displacements and each slab's far face, which DFT holds as they are. r²SCAN+rVV10 in our DFT code (PAW, 480 eV, dipole correction) relaxed up to 6 Å on each side of the interface, and the same atoms of each slab alone, for up to three pairs of endings. The values are those of the pair with the highest work of separation less the cost of its two cuts, which is the potential's less what the bare slabs gain in DFT. Band edges are those of the unstrained bulk crystals in HSE06, plus any spin–orbit shift from r²SCAN in VASP, lined up by the atoms' potentials in each slab's middle, and followed to the interface along any field there.", "check_against_measurements": {"summary": "The valence offsets were compared with published measurements on 103 pairs, whatever face was measured, and the conduction offsets on 40, many of them derived from measured gaps. They were 0.91 and 0.93 eV off (root mean square). Half of the valence offsets were within 0.38 eV, but 19 missed by over 1 eV, and the worst by 3.9 eV. Sorted afterwards, those with a face that is said to be made neutral by a partly filled plane, or with a warning of a field, did no better than predicting no change, and those with a gap of over 6 eV were about 1.2 eV off. The work and the dipole are unchecked. About a fifth of the library was added after this comparison: most of its magnets, ordered alloys and semimetals, every crystal of over 24 atoms, and those with Pr, Nd or a noble gas.", "properties": {"valence offset": {"bar": "missed, with a mean error in a change of 0.92 eV, against a bar of 0.35 and 1.76 for predicting no change", "least_change_taken_as_resolved": "0.95 eV"}, "conduction offset": {"bar": "missed, with a mean error in a change of 0.70 eV, against a bar of 0.35 and 1.42 for predicting no change", "least_change_taken_as_resolved": "0.95 eV"}}}, "known_limit": "Our DFT code often warns that a k-mesh, which is shifted off Γ, lacks the crystal's symmetry. For 107 bulk crystals with that warning, the HSE06 gaps were within 0.1 eV of VASP's. Its effect on the slabs is untested.", "warnings": ["Only those faces of La₂TiO₅ that have small cells were tried, so it may have one of lower energy.", "Nothing tests how far the two crystals would react in time, or whether this interface could be grown. Other faces, endings or oxygen contents can give very different values."], "substrate": {"formula": "La2TiO5", "space_group": "Pnma", "lattice_lengths_A": [10.996, 3.919, 11.378], "face": "(001)", "cells_in_the_ending": 1, "outer_planes_before_relaxing": "O, La at 0.3 Å, TiO₂ at 1.0 Å, O at 1.5 Å", "on_the_relaxed_bare_face": "each element's outermost atom lies at a depth of 0.0 Å for O, 0.2 Å for La and 0.9 Å for Ti", "hse06_gap_eV": 5.09, "r2scan_rvv10_gap_without_spin_orbit_coupling_eV": 3.82, "spin_orbit_coupling_included": true, "bare_ionisation_energy_eV": 6.1, "bare_electron_affinity_eV": 1.01}, "film": {"formula": "ZnSnP2", "space_group": "I-42d", "lattice_lengths_A": [5.631, 5.631, 11.285], "face": "(110)", "cells_in_the_ending": 1, "outer_planes_before_relaxing": "ZnSnP₂, ZnSnP₂ at 2.1 Å", "on_the_relaxed_bare_face": "each element's outermost atom lies at a depth of 0.0 Å for P, 0.7 Å for Sn and 0.7 Å for Zn", "note": "The lattice lengths are the unstrained crystal's, and the bare levels the strained film's.", "hse06_gap_eV": 1.72, "r2scan_rvv10_gap_without_spin_orbit_coupling_eV": 1.29, "spin_orbit_coupling_included": true, "bare_ionisation_energy_eV": 5.57, "bare_electron_affinity_eV": 3.85}, "fit": "2 cells of ZnSnP₂(110) on 2 of La₂TiO₅(001), with [1-10] along [010], in 86.2 Å² and 224 atoms; the film is strained by −1.6% and −2.6% in the plane and +1.6% along its normal", "values": {"valence_offset_eV": 2.69, "conduction_offset_eV": -0.69, "work_of_separation_J_per_m2": 1.24, "shortest_distance_across_A": 1.96, "interface_dipole_eV": 2.15, "alignment": "straddling (type I), with the lower conduction edge in ZnSnP₂ and the higher valence edge in ZnSnP₂"}, "standard_errors": {}, "definitions": {"valence_offset_eV": "The film's valence edge less the substrate's.", "conduction_offset_eV": "The film's conduction edge less the substrate's.", "work_of_separation_J_per_m2": "The energy to part the interface into two relaxed slabs, with the film still strained.", "shortest_distance_across_A": "The shortest distance between an atom of the substrate and one of the film.", "interface_dipole_eV": "How far joining raises the film's levels against the substrate's, from where a common vacuum level puts them."}, "search": ["the learned potential PET-MAD, with D3's dispersion, relaxed 48 placings of 3 pairs of endings, and has a work of separation of 1.28 J/m² for this one", "La₂TiO₅ ends, before relaxing and in one cell of its face, in O, La at 0.3 Å, TiO₂ at 1.0 Å, O at 1.5 Å", "ZnSnP₂ ends, before relaxing and in one cell of its face, in ZnSnP₂, ZnSnP₂ at 2.1 Å"], "other_endings": ["in the same DFT with La₂TiO₅ ending in O, La at 0.5 Å, O at 0.8 Å, TiO at 2.6 Å (the cut goes through a plane of TiO₂, and leaves it partly filled, with O), which ranks 0.44 J/m² behind: valence offset +3.35 eV, conduction offset −0.03 eV, dipole +3.24 eV and work of separation 0.90 J/m², with a bare ionisation energy of 5.68 eV for La₂TiO₅ and Zn–O nearest across (its joined cell's furthest atom, of O, moved 1.53 Å; less sure, for a rearranged joined cell)", "in the same DFT with La₂TiO₅ ending in La, O at 0.3 Å, TiO₂ at 2.0 Å, O at 2.6 Å, which ranks 0.60 J/m² behind: valence offset +1.32 eV, conduction offset −2.06 eV, dipole +2.43 eV and work of separation 0.69 J/m², with a bare ionisation energy of 4.45 eV for La₂TiO₅ and Zn–O nearest across (its joined cell's furthest atom, of Zn, moved 0.75 Å)"], "bonding": "shortest distance across 1.96 Å (Zn–O, the film's atom first); contacts within 1.17 times their covalent radii and 0.7 Å of both atoms' shortest: Zn–O 1.2 per nm² at 1.96 Å, Sn–O 2.3 per nm² at 2.01–2.16 Å, P–La 2.3 per nm² at 2.95–2.99 Å, P–Ti 1.2 per nm² at 3.00 Å", "structure": {"cell_A": [[7.839, 0.0, 0.0], [0.0, 10.996, 0.0], [0.0, 0.0, 60.48]], "symbols": "O La O O Ti O La O O La O Ti O O La O O La O O Ti O La O O La O Ti O O La O O La O O Ti O La O O La O Ti O O La O O La O O Ti O La O O La O Ti O O La O O La O O Ti O La O O La O Ti O O La O O La O O Ti O La O O La O Ti O O La O O La O O Ti O La O O La O Ti O O La O O La O O Ti O La O O La O Ti O O La O P Zn Sn P P Zn Sn P P Zn Sn P P Zn Sn P P Zn Sn P P Zn Sn P P Zn Sn P P Zn Sn P P Zn Sn P P Zn Sn P P Zn Sn P P Zn Sn P P Zn Sn P P Zn Sn P P Zn Sn P P Zn Sn P P Zn Sn P P Zn Sn P P Zn Sn P P Zn Sn P P Zn Sn P P Zn Sn P P Zn Sn P P Zn Sn P", "substrate_atoms": 128, "positions_from_the_learned_potential_A": [[2.94, 2.51, 7.36], [0.98, 3.83, 7.58], [2.94, 5.24, 8.22], [2.95, 8.78, 7.92], [0.97, 8.96, 8.35], [0.98, 10.55, 9.06], [2.94, 1.13, 9.26], [0.98, 2.5, 9.49], [0.98, 7.91, 9.79], [2.94, 6.41, 10.09], [0.98, 5.17, 10.87], [0.99, 3.42, 11.16], [2.94, 2.94, 11.17], [2.94, 10.93, 11.42], [0.98, 9.54, 11.85], [2.94, 8.01, 12.16], [0.98, 3.0, 12.95], [2.94, 1.49, 13.25], [0.98, 0.09, 13.72], [0.98, 8.11, 13.97], [2.94, 7.63, 14.01], [2.94, 5.91, 14.49], [0.98, 4.45, 15.0], [2.94, 3.09, 15.16], [2.94, 8.59, 15.64], [0.98, 9.94, 15.8], [2.94, 0.41, 16.31], [2.94, 2.13, 16.79], [0.98, 2.61, 16.83], [0.98, 5.59, 17.08], [2.94, 6.99, 17.55], [0.98, 8.5, 17.85], [2.94, 2.49, 18.63], [0.98, 4.0, 18.94], [2.94, 5.41, 19.41], [2.94, 8.38, 19.66], [0.98, 8.87, 19.7], [0.98, 10.59, 20.18], [2.94, 1.05, 20.69], [0.98, 2.41, 20.85], [0.98, 7.91, 21.33], [2.94, 6.55, 21.49], [0.98, 5.09, 22.0], [0.98, 3.37, 22.48], [2.94, 2.88, 22.52], [2.94, 10.9, 22.77], [0.98, 9.5, 23.24], [2.94, 7.99, 23.54], [0.98, 2.96, 24.33], [2.93, 1.44, 24.68], [0.98, 0.06, 25.07], [0.98, 8.07, 25.31], [2.89, 7.62, 25.33], [2.93, 5.88, 25.7], [0.95, 4.56, 26.28], [2.91, 3.16, 26.98], [2.94, 8.63, 26.93], [0.98, 9.92, 27.25], [2.96, 0.55, 27.26], [3.01, 1.95, 28.31], [0.93, 2.26, 28.92], [0.93, 5.81, 28.05], [2.9, 6.94, 28.7], [1.01, 8.36, 29.04], [6.86, 2.51, 7.36], [4.9, 3.83, 7.58], [6.86, 5.24, 8.22], [6.87, 8.78, 7.92], [4.89, 8.96, 8.35], [4.9, 10.55, 9.06], [6.86, 1.13, 9.26], [4.9, 2.5, 9.49], [4.9, 7.91, 9.79], [6.86, 6.41, 10.09], [4.9, 5.17, 10.87], [4.91, 3.42, 11.16], [6.86, 2.94, 11.17], [6.86, 10.93, 11.42], [4.9, 9.54, 11.85], [6.86, 8.01, 12.16], [4.9, 3.0, 12.95], [6.86, 1.49, 13.25], [4.9, 0.09, 13.72], [4.9, 8.11, 13.97], [6.86, 7.63, 14.01], [6.86, 5.91, 14.49], [4.9, 4.45, 15.0], [6.86, 3.09, 15.16], [6.86, 8.59, 15.64], [4.9, 9.94, 15.8], [6.86, 0.41, 16.31], [6.86, 2.13, 16.79], [4.9, 2.61, 16.83], [4.9, 5.59, 17.08], [6.86, 6.99, 17.55], [4.9, 8.5, 17.85], [6.86, 2.49, 18.63], [4.9, 4.0, 18.94], [6.86, 5.41, 19.41], [6.86, 8.38, 19.66], [4.9, 8.87, 19.7], [4.9, 10.59, 20.18], [6.86, 1.05, 20.69], [4.9, 2.41, 20.85], [4.9, 7.91, 21.33], [6.86, 6.55, 21.49], [4.9, 5.09, 22.0], [4.9, 3.37, 22.48], [6.86, 2.88, 22.52], [6.86, 10.9, 22.77], [4.9, 9.5, 23.24], [6.86, 7.99, 23.54], [4.89, 2.96, 24.34], [6.86, 1.44, 24.67], [4.91, 0.07, 25.06], [4.91, 8.11, 25.31], [6.82, 7.59, 25.33], [6.84, 5.82, 25.54], [4.89, 4.55, 26.33], [6.85, 3.13, 26.91], [6.86, 8.57, 26.97], [4.91, 9.9, 27.15], [6.86, 0.54, 27.32], [6.82, 1.99, 28.3], [4.89, 2.18, 28.79], [4.94, 5.93, 27.99], [6.89, 6.99, 28.86], [4.85, 8.43, 29.13], [4.91, 2.23, 53.05], [2.95, 6.56, 52.44], [2.81, 1.06, 52.49], [4.77, 7.78, 53.12], [6.71, 10.33, 50.9], [4.86, 8.86, 50.99], [0.95, 8.95, 50.85], [3.02, 10.32, 50.72], [4.93, 7.6, 48.93], [2.9, 0.7, 48.79], [2.89, 6.18, 48.8], [4.77, 2.1, 48.72], [2.8, 10.33, 46.88], [0.93, 8.93, 46.79], [4.85, 8.92, 46.79], [6.9, 10.33, 46.7], [4.94, 2.08, 44.86], [2.89, 6.18, 44.77], [2.89, 0.67, 44.77], [4.76, 7.58, 44.68], [6.72, 10.33, 42.84], [4.85, 8.93, 42.75], [0.93, 8.92, 42.75], [2.98, 10.33, 42.66], [4.94, 7.58, 40.81], [2.89, 0.68, 40.72], [2.89, 6.17, 40.72], [4.76, 2.08, 40.63], [2.8, 10.33, 38.79], [0.93, 8.93, 38.7], [4.85, 8.92, 38.7], [6.9, 10.33, 38.61], [4.94, 2.08, 36.77], [2.89, 6.18, 36.68], [2.89, 0.67, 36.68], [4.76, 7.58, 36.59], [6.73, 10.26, 34.78], [4.86, 8.87, 34.63], [0.93, 8.86, 34.63], [2.98, 10.26, 34.58], [4.97, 7.64, 32.59], [2.84, 0.64, 32.69], [2.92, 6.17, 32.59], [4.74, 1.99, 32.7], [2.78, 10.9, 30.48], [1.02, 9.37, 30.72], [4.77, 9.49, 30.83], [6.91, 10.74, 30.5], [0.99, 7.73, 53.05], [6.87, 1.06, 52.44], [6.73, 6.55, 52.49], [0.85, 2.28, 53.12], [2.79, 4.83, 50.9], [0.94, 3.36, 50.99], [4.87, 3.46, 50.85], [6.94, 4.82, 50.72], [1.01, 2.1, 48.93], [6.81, 6.2, 48.79], [6.81, 0.68, 48.8], [0.85, 7.6, 48.72], [6.72, 4.83, 46.88], [4.85, 3.43, 46.79], [0.93, 3.42, 46.79], [2.98, 4.83, 46.7], [1.02, 7.58, 44.86], [6.81, 0.68, 44.77], [6.81, 6.17, 44.77], [0.84, 2.08, 44.68], [2.8, 4.83, 42.84], [0.93, 3.43, 42.75], [4.85, 3.42, 42.75], [6.9, 4.83, 42.66], [1.02, 2.08, 40.81], [6.81, 6.18, 40.72], [6.81, 0.67, 40.72], [0.84, 7.58, 40.63], [6.72, 4.83, 38.79], [4.85, 3.43, 38.7], [0.93, 3.42, 38.7], [2.98, 4.83, 38.61], [1.02, 7.58, 36.77], [6.81, 0.68, 36.68], [6.81, 6.17, 36.68], [0.84, 2.08, 36.59], [2.82, 4.89, 34.75], [0.92, 3.52, 34.71], [4.86, 3.46, 34.67], [6.89, 4.91, 34.53], [1.05, 2.08, 32.9], [6.82, 6.12, 32.47], [6.85, 0.72, 32.77], [0.86, 7.62, 32.4], [6.71, 4.62, 30.61], [4.9, 3.24, 30.76], [0.91, 3.35, 30.77], [3.02, 4.61, 30.58]], "relaxed_positions_A": [[2.94, 2.51, 7.36], [0.98, 3.83, 7.58], [2.94, 5.24, 8.22], [2.95, 8.78, 7.92], [0.97, 8.96, 8.35], [0.98, 10.55, 9.06], [2.94, 1.13, 9.26], [0.98, 2.5, 9.49], [0.98, 7.91, 9.79], [2.94, 6.41, 10.09], [0.98, 5.17, 10.87], [0.99, 3.42, 11.16], [2.94, 2.94, 11.17], [2.94, 10.93, 11.42], [0.98, 9.54, 11.85], [2.94, 8.01, 12.16], [0.98, 3.0, 12.95], [2.94, 1.49, 13.25], [0.98, 0.09, 13.72], [0.98, 8.11, 13.97], [2.94, 7.63, 14.01], [2.94, 5.91, 14.49], [0.98, 4.45, 15.0], [2.94, 3.09, 15.16], [2.94, 8.59, 15.64], [0.98, 9.94, 15.8], [2.94, 0.41, 16.31], [2.94, 2.13, 16.79], [0.98, 2.61, 16.83], [0.98, 5.59, 17.08], [2.94, 6.99, 17.55], [0.98, 8.5, 17.85], [2.94, 2.49, 18.63], [0.98, 4.0, 18.94], [2.94, 5.41, 19.41], [2.94, 8.38, 19.66], [0.98, 8.87, 19.7], [0.98, 10.59, 20.18], [2.94, 1.05, 20.69], [0.98, 2.41, 20.85], [0.98, 7.91, 21.33], [2.94, 6.55, 21.49], [0.98, 5.09, 22.0], [0.98, 3.37, 22.48], [2.94, 2.88, 22.52], [2.94, 10.9, 22.77], [0.98, 9.5, 23.24], [2.94, 7.99, 23.54], [0.98, 2.97, 24.34], [2.93, 1.45, 24.7], [0.97, 0.06, 25.06], [0.98, 8.04, 25.32], [2.9, 7.6, 25.33], [2.93, 5.85, 25.69], [0.95, 4.56, 26.28], [2.9, 3.14, 26.95], [2.95, 8.61, 26.92], [0.98, 9.88, 27.21], [2.94, 0.54, 27.27], [2.99, 1.94, 28.31], [0.95, 2.25, 28.93], [0.93, 5.81, 28.06], [2.9, 6.94, 28.7], [1.0, 8.37, 29.05], [6.86, 2.51, 7.36], [4.9, 3.83, 7.58], [6.86, 5.24, 8.22], [6.87, 8.78, 7.92], [4.89, 8.96, 8.35], [4.9, 10.55, 9.06], [6.86, 1.13, 9.26], [4.9, 2.5, 9.49], [4.9, 7.91, 9.79], [6.86, 6.41, 10.09], [4.9, 5.17, 10.87], [4.91, 3.42, 11.16], [6.86, 2.94, 11.17], [6.86, 10.93, 11.42], [4.9, 9.54, 11.85], [6.86, 8.01, 12.16], [4.9, 3.0, 12.95], [6.86, 1.49, 13.25], [4.9, 0.09, 13.72], [4.9, 8.11, 13.97], [6.86, 7.63, 14.01], [6.86, 5.91, 14.49], [4.9, 4.45, 15.0], [6.86, 3.09, 15.16], [6.86, 8.59, 15.64], [4.9, 9.94, 15.8], [6.86, 0.41, 16.31], [6.86, 2.13, 16.79], [4.9, 2.61, 16.83], [4.9, 5.59, 17.08], [6.86, 6.99, 17.55], [4.9, 8.5, 17.85], [6.86, 2.49, 18.63], [4.9, 4.0, 18.94], [6.86, 5.41, 19.41], [6.86, 8.38, 19.66], [4.9, 8.87, 19.7], [4.9, 10.59, 20.18], [6.86, 1.05, 20.69], [4.9, 2.41, 20.85], [4.9, 7.91, 21.33], [6.86, 6.55, 21.49], [4.9, 5.09, 22.0], [4.9, 3.37, 22.48], [6.86, 2.88, 22.52], [6.86, 10.9, 22.77], [4.9, 9.5, 23.24], [6.86, 7.99, 23.54], [4.89, 2.98, 24.35], [6.86, 1.45, 24.69], [4.91, 0.08, 25.06], [4.9, 8.09, 25.3], [6.82, 7.57, 25.33], [6.83, 5.8, 25.54], [4.89, 4.52, 26.35], [6.86, 3.11, 26.91], [6.85, 8.56, 26.96], [4.91, 9.89, 27.13], [6.87, 0.53, 27.34], [6.8, 1.98, 28.32], [4.88, 2.17, 28.75], [4.93, 5.94, 28.0], [6.88, 6.99, 28.86], [4.86, 8.44, 29.14], [4.92, 2.23, 53.09], [2.96, 6.55, 52.48], [2.82, 1.05, 52.52], [4.78, 7.78, 53.16], [6.72, 10.32, 50.94], [4.87, 8.86, 51.02], [0.96, 8.95, 50.89], [3.03, 10.31, 50.75], [4.94, 7.59, 48.96], [2.9, 0.7, 48.82], [2.9, 6.17, 48.83], [4.78, 2.1, 48.75], [2.81, 10.32, 46.92], [0.94, 8.93, 46.82], [4.86, 8.92, 46.83], [6.91, 10.32, 46.73], [4.95, 2.08, 44.89], [2.9, 6.18, 44.8], [2.9, 0.67, 44.8], [4.77, 7.58, 44.71], [6.73, 10.32, 42.87], [4.86, 8.93, 42.78], [0.94, 8.92, 42.78], [2.99, 10.32, 42.69], [4.95, 7.57, 40.85], [2.9, 0.68, 40.76], [2.9, 6.17, 40.76], [4.77, 2.08, 40.67], [2.81, 10.32, 38.82], [0.94, 8.93, 38.73], [4.86, 8.92, 38.74], [6.91, 10.32, 38.64], [4.95, 2.08, 36.8], [2.9, 6.18, 36.71], [2.9, 0.67, 36.71], [4.77, 7.58, 36.62], [6.73, 10.25, 34.82], [4.87, 8.85, 34.65], [0.93, 8.85, 34.65], [2.99, 10.25, 34.62], [4.98, 7.64, 32.6], [2.85, 0.62, 32.73], [2.93, 6.16, 32.61], [4.74, 1.98, 32.74], [2.78, 10.91, 30.51], [1.01, 9.37, 30.74], [4.77, 9.51, 30.84], [6.92, 10.77, 30.53], [1.0, 7.73, 53.09], [6.88, 1.06, 52.48], [6.74, 6.55, 52.52], [0.86, 2.28, 53.16], [2.8, 4.82, 50.94], [0.95, 3.36, 51.02], [4.88, 3.45, 50.89], [6.95, 4.82, 50.75], [1.02, 2.1, 48.96], [6.82, 6.19, 48.82], [6.82, 0.68, 48.83], [0.86, 7.6, 48.75], [6.73, 4.83, 46.92], [4.86, 3.43, 46.82], [0.94, 3.42, 46.83], [2.99, 4.83, 46.73], [1.03, 7.57, 44.89], [6.82, 0.68, 44.8], [6.82, 6.17, 44.8], [0.85, 2.08, 44.71], [2.81, 4.83, 42.87], [0.94, 3.43, 42.78], [4.86, 3.42, 42.78], [6.91, 4.83, 42.69], [1.03, 2.08, 40.85], [6.82, 6.18, 40.76], [6.82, 0.67, 40.76], [0.85, 7.58, 40.67], [6.73, 4.83, 38.82], [4.86, 3.43, 38.73], [0.94, 3.42, 38.74], [2.99, 4.83, 38.64], [1.03, 7.57, 36.8], [6.82, 0.68, 36.71], [6.82, 6.17, 36.71], [0.85, 2.08, 36.62], [2.82, 4.89, 34.77], [0.93, 3.52, 34.74], [4.86, 3.47, 34.71], [6.9, 4.9, 34.56], [1.07, 2.09, 32.92], [6.83, 6.1, 32.5], [6.86, 0.73, 32.81], [0.86, 7.61, 32.42], [6.7, 4.61, 30.61], [4.89, 3.23, 30.81], [0.92, 3.35, 30.78], [3.03, 4.62, 30.58]], "largest_force_eV_per_A": 0.044}, "run_times": ["structure search with the learned potential PET-MAD and D3 (224 atoms): 572 s on 16 vCPUs (AMD EPYC).", "r²SCAN+rVV10 potentials and edges of a bulk crystal in our DFT code, 2 runs (8 to 32 atoms): 7 to 9 s each on 16 vCPUs (AMD EPYC).", "HSE06 band edges of a bulk crystal in our DFT code (32 atoms): 17 s on 60 vCPUs (AMD EPYC).", "HSE06 band edges of a bulk crystal in our DFT code (8 atoms): 9 s on 16 vCPUs (AMD EPYC).", "r²SCAN+rVV10 relaxation of a slab in our DFT code, 8 runs (96 to 224 atoms): 122 to 3,942 s each on 16 vCPUs (AMD EPYC, Intel Xeon).", "r²SCAN+rVV10 single point of a slab in our DFT code, 7 runs (96 to 224 atoms): 58 to 832 s each on 16 vCPUs (AMD EPYC, Intel Xeon)."]}